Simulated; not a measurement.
{"film": "amorphous In₂O₃ (in cells of 150 atoms)", "defect": "an oxygen vacancy", "series": "Oxygen vacancies in amorphous In₂O₃ (in cells of 150 atoms), from site to site", "method": "Plane-wave PAW DFT in our DFT code, at the one k-point (¼, ¼, ¼) and at the film's own fixed lattice. r²SCAN found the structures, with the middle of a smooth cutoff at 330 eV in the searches and then at 540 eV. HSE06, DD-PBE0 and HISS are single points at those structures, at 510 eV. DD-PBE0 has 1/ε∞ = 0.238 of exact exchange, by the film's calculated ε∞, and HISS is a double range-separated hybrid. An even number of electrons was relaxed without spin, and then tested for a lower magnetic state in r²SCAN, but in the hybrids only at saddles with a narrow gap. \"HSE06, relaxed\" is no single point, but has each structure converged again in HSE06. At each charge DFT relaxed starting structures about the site, and for a full shell that stayed there a learned potential proposed more. The lowest form at the site was taken, which needn't be the lowest in the cell. Where hops were searched, it then settled, step by step, into any lower minimum that it reaches with its electrons kept, either over less than 0.2 eV or, if that minimum is no hop away, by a way no higher than its lowest hop. Values are for the settled form unless they say otherwise. A vacancy lies at that O site of the perfect film which is left over when all O are matched to those by the least movement, so it can move while trapped electrons stay on some of the same metals. An ionised one often settles at another site, and its main level then includes that move. Annealing, which wasn't done, would let an ionised one find lower sites and the glass close up further about it, and so raise its levels. Where no other start held two electrons, some moved metals or an O by 1 to 3 Å to make room for them, and how fast such a form arises is unknown. A hop moves an O or H by over 1.5 Å to another site, or changes what an H is bonded to. It keeps any trapped electrons at every minimum and saddle on its way, and in r²SCAN has a barrier back of at least 0.15 eV. Its barrier is r²SCAN's highest saddle over the start, with no zero-point energy or correction for images. Where it has several, those within 0.1 eV of that one were tested too, and some lower ones, as where its prefactor is large. Its rate adds the waiting time over any of them that lengthens the wait by a quarter or more in some method. An untested one may still be the slowest. A rate is along that one way, and counts no time in any minimum but the start. A hop's end may fall further. A single hop may be undone, so these aren't the activation energies of diffusion. Climbing-image nudged elastic bands (NEBs) ran towards the likeliest neighbouring minima. A saddle was sought at each hump, and any that converged was relaxed down both sides, until saddles, or NEBs with no hump, joined the two ends, or a few rounds had run. The lowest hops found are given, with each sort of end in turn. Rates are from harmonic transition-state theory with quantum modes and no thermal expansion, times Skodje and Truhlar's tunnelling factor for a parabolic barrier. A prefactor is one saddle's rate divided by exp(−barrier/kT), so it includes the zero-point energy, which the barrier leaves out. Every method's rate has r²SCAN's prefactor, in which any other mode within 15 cm⁻¹ of zero counts as 15. The modes are the whole cell's, at the lower cutoff. Structures and charges are r²SCAN's. A metal counts as bonded to O and to H within 2.65 and 2.45 Å for In. A bond to O is broken or made if it passes that by 0.15 Å on both sides. Coordinates are in Å from the O, the vacant site, the H or the middle of two H.", "film's_making": "The film is modelled by 6 cubic and periodic cells of 150 atoms, with no surface and no hydrogen of their own. They're fully oxidised (In at +3), so no cation dopes them, and they have no carriers. A learned potential cooled each from a melt, at 30 K/ps from 1,900 to 700 K, at no pressure. 6 more of this film's cells were dropped for beginning to crystallise. r²SCAN relaxed the cells to zero pressure, though a cube keeps a shear stress, mostly of 1 to 2 GPa, and aged them: it put a vacancy (neutral, and +2) or a proton at each O, or a hydride beside each metal atom, relaxed, undid that and relaxed again, and kept forms that were over 0.04 eV lower with no O–O or metal–metal bond. A wider search can still find lower ones. A sputtered or ALD film isn't made so, and its structure may differ.", "known_errors": "A random sample of defects was repeated, across some tens of amorphous oxides of In or Sn with various other cations. At the same structures, 55 r²SCAN barriers differed in VASP by 0.04 eV (root mean square; 5% of their mean). Against the RPA at the same structures, 227 barriers differed by 14% of their mean in r²SCAN, 8% in HSE06, 7% in DD-PBE0 and 18% in HISS (root mean squares). On average r²SCAN's were 7% lower, and HISS's 7% higher. The following tests are of the same methods in amorphous In–Ga–Zn oxides, and not in this film. At 34 sites r²SCAN's search was repeated with twice the effort and another seed. Of their 50 lowest barriers, 37 stayed within 0.05 eV. The rest moved by a median of 24%, and three several-fold, mostly as the defect began in another form. At the full cutoff and with opposite finite differences, 12 hops' r²SCAN prefactors moved by 0.08 of a decade (root mean square; 20%), but the harmonic approximation itself wasn't tested. Converged again in cells eight times as large, in r²SCAN at the lower cutoff, 61 barriers moved by 0.10 eV (root mean square; 12% of their mean), and most where the defect rearranges the film widely. Nine more had saddles whose filled level lay over r²SCAN's conduction edge or within 0.3 eV of it, and at least four of those ionised. Even with their electrons kept at the defect, the nine fell by 25% on average (17% in HSE06 at those structures), and two by over 75%. ", "lab_check": "Nothing that this method gives for defects in this film has been checked against measurements. Against six measured amorphous oxides with Sn or Mg, HSE06's gaps were on average 31% too narrow, and HISS's and DD-PBE0's 12 and 15% off (root mean squares). What follows is of the same method in oxides of In, Ga and Zn alone. We found no measured barrier or rate that is known to be this defect's, so these values are unchecked. Models of films' anneals and transistors' drift that were built on like calculations have missed their tests against measurements.", "cell": {"atoms": "In60 O90", "side_Å": 12.49, "film's_density_g/cm³": 7.01}, "site": "cell 1, site 102 (In3), an O that was chosen at random, apart from its cell's others, but its defect then led to a lower form of the cell, in which it needn't be a typical one", "charges": [{"charge": "+2", "start": {"vacant_O_site_in_the_perfect_film": {"its_metals_(and_how_many_O_each_has)": "In at 2.05 Å (5 O), In at 2.09 Å (5 O), In at 2.26 Å (5 O)", "Bader_charge_e": -1.25, "electron's_potential_energy_over_the_mean_at_O_eV": 0.1}}, "search": "20 relaxations at neighbouring places, 44 NEBs and 47 saddles", "hops": [{"hop": "the vacancy moves", "saddles_on_the_way": 3, "film's_change": {"furthest_move": "O by 2.80 Å", "move_over_0.5_Å": "5 O and 2 In", "bonds_broken": "7 In–O", "bonds_made": "7 In–O"}, "saddle": {"its_unstable_mode_moves_most": "O", "moving_O's_metals": "In at 2.15 Å (5 O), In at 2.17 Å (5 O), In at 2.26 Å (6 O), In at 2.60 Å (6 O)", "atoms_within_3.5_Å_of_the_moving_O_xyz": "O 0.00 0.00 0.00; In 1.72 1.10 0.68; In -0.86 -0.20 -1.99; In -1.65 -0.28 1.51; O 1.19 -0.25 2.17; O -2.40 0.44 -0.78; In 0.79 -2.12 1.27; O 0.74 -1.37 -2.34; O -1.30 -2.32 1.22; In -1.85 2.42 -0.12; O -1.57 1.78 1.95; O 2.93 0.88 -0.99; O 1.16 3.13 0.92; O -0.09 1.55 -3.10", "imaginary_wavenumber_cm⁻¹": 113}, "end": {"metals_about_the_emptied_site": "In4"}, "end_over_the_start_eV": {"r²SCAN": -0.56, "HSE06": -0.78, "DD-PBE0": -0.76, "HISS": -1.01, "HSE06, relaxed": -0.77}, "barrier_eV": {"r²SCAN": 0.31, "HSE06": 0.04, "DD-PBE0": 0.07, "HISS": -0.28, "HSE06, relaxed": 0.06}, "barrier's_range_across_methods": {"eV": 0.59}, "zero-point_change_eV": 0.08, "other_saddles_that_slow_it": [{"over_r²SCAN's_highest_eV": {"r²SCAN": -0.15, "HSE06": 0.18, "DD-PBE0": 0.15, "HISS": 0.6}, "imaginary_wavenumber_cm⁻¹": 39, "zero-point_change_eV": -0.02, "prefactor_THz": {"100 °C": 6.1, "250 °C": 5.8, "400 °C": 5.7}}], "rates": {"100 °C": {"prefactor_THz": 0.041, "log10_of_the_rate_per_second": {"r²SCAN": 6.4, "HSE06": 9.6, "DD-PBE0": 9.5, "HISS": 8.4, "HSE06, relaxed": 9.4}, "range_in_decades": 3.2}, "250 °C": {"prefactor_THz": 0.061, "log10_of_the_rate_per_second": {"r²SCAN": 7.8, "HSE06": 10.2, "DD-PBE0": 10.0, "HISS": 9.7, "HSE06, relaxed": 10.0}, "range_in_decades": 2.4}, "400 °C": {"prefactor_THz": 0.073, "log10_of_the_rate_per_second": {"r²SCAN": 8.5, "HSE06": 10.5, "DD-PBE0": 10.3, "HISS": 10.3, "HSE06, relaxed": 10.3}, "range_in_decades": 1.9}}, "notes": ["Its rates count the other saddle given too, while the barrier and the prefactor beside them are those of r²SCAN's highest alone. A height over it is from single points at both saddles, as the search left them, with spin tested only at a narrow gap. Relaxed HSE06 takes HSE06's."]}, {"hop": "the vacancy moves", "saddles_on_the_way": 2, "at_the_highest": "a rearrangement on the way", "film's_change": {"furthest_move": "O by 2.98 Å", "move_over_0.5_Å": "6 O and 3 In", "bonds_broken": "8 In–O", "bonds_made": "7 In–O"}, "saddle": {"its_unstable_mode_moves_most": "O", "moving_O's_metals": "In at 2.03 Å (5 O), In at 2.13 Å (6 O), In at 2.41 Å (5 O)", "atoms_within_3.5_Å_of_the_moving_O_xyz": "O 0.00 0.00 0.00; In -1.26 1.57 -0.27; In 1.73 -1.05 0.67; In 1.50 0.72 -1.74; In -1.45 -1.96 1.24; O 1.81 -1.30 -1.61; O -0.21 1.76 -2.27; O -1.35 -2.43 -0.85; O 1.65 0.24 2.43; O -1.53 1.77 1.92; O 2.95 0.68 -0.18; O 0.57 -2.50 1.68; O -2.78 0.83 -1.57; O -3.16 -0.70 0.71; O 1.23 2.89 1.32; In -0.13 0.59 3.41; In 0.37 -2.62 -2.28", "imaginary_wavenumber_cm⁻¹": 87}, "end": {"metals_about_the_emptied_site": "In3"}, "end_over_the_start_eV": {"r²SCAN": -0.34, "HSE06": -0.54, "DD-PBE0": -0.52, "HISS": -0.77, "HSE06, relaxed": -0.54}, "barrier_eV": {"r²SCAN": 0.31, "HSE06": 0.34, "DD-PBE0": 0.34, "HISS": 0.42, "HSE06, relaxed": 0.34}, "barrier's_range_across_methods": {"eV": 0.11, "percent_of_their_mean": 31}, "zero-point_change_eV": -0.03, "other_saddles_that_slow_it": [{"over_r²SCAN's_highest_eV": {"r²SCAN": -0.08, "HSE06": -0.16, "DD-PBE0": -0.15, "HISS": -0.27}, "imaginary_wavenumber_cm⁻¹": 154, "zero-point_change_eV": -0.01, "prefactor_THz": {"100 °C": 8.2, "250 °C": 8.6, "400 °C": 8.8}}], "rates": {"100 °C": {"prefactor_THz": 13.0, "log10_of_the_rate_per_second": {"r²SCAN": 8.8, "HSE06": 8.5, "DD-PBE0": 8.6, "HISS": 7.4, "HSE06, relaxed": 8.5}, "range_in_decades": 1.4}, "250 °C": {"prefactor_THz": 12.0, "log10_of_the_rate_per_second": {"r²SCAN": 10.0, "HSE06": 9.8, "DD-PBE0": 9.8, "HISS": 9.0, "HSE06, relaxed": 9.8}, "range_in_decades": 1.0}, "400 °C": {"prefactor_THz": 12.0, "log10_of_the_rate_per_second": {"r²SCAN": 10.6, "HSE06": 10.5, "DD-PBE0": 10.5, "HISS": 9.9, "HSE06, relaxed": 10.5}, "range_in_decades": 0.7}}, "notes": ["Its rates count the other saddle given too, while the barrier and the prefactor beside them are those of r²SCAN's highest alone. A height over it is from single points at both saddles, as the search left them, with spin tested only at a narrow gap. Relaxed HSE06 takes HSE06's."]}, {"hop": "the vacancy moves", "saddles_on_the_way": 3, "at_the_highest": "a rearrangement on the way", "film's_change": {"furthest_move": "O by 1.90 Å", "move_over_0.5_Å": "11 O and 2 In", "bonds_broken": "12 In–O", "bonds_made": "15 In–O"}, "saddle": {"its_unstable_mode_moves_most": "O", "moving_O's_metals": "In at 2.08 Å (6 O), In at 2.11 Å (5 O), In at 2.19 Å (5 O)", "atoms_within_3.5_Å_of_the_moving_O_xyz": "O 0.00 0.00 0.00; In 1.99 0.26 -0.55; In -0.15 0.31 2.08; In -1.76 0.65 -1.13; O -1.74 1.93 0.55; O 2.38 0.25 1.67; In 0.23 2.96 0.19; O -0.60 -2.71 -1.16; O 2.18 -1.94 -0.86; In 0.82 -2.98 0.42; O 1.49 -0.10 -2.79; O -1.18 -0.26 -2.93; O -2.14 -0.43 2.39; O 2.14 2.41 -0.54; O 0.56 2.27 2.33; O -3.36 -0.48 -0.40", "imaginary_wavenumber_cm⁻¹": 58}, "end": {"metals_about_the_emptied_site": "In4"}, "end_over_the_start_eV": {"r²SCAN": 0.11, "HSE06": 0.26, "DD-PBE0": 0.24, "HISS": 0.46, "HSE06, relaxed": 0.25}, "barrier_eV": {"r²SCAN": 0.39, "HSE06": 0.53, "DD-PBE0": 0.52, "HISS": 0.74, "HSE06, relaxed": 0.52}, "barrier's_range_across_methods": {"eV": 0.35, "percent_of_their_mean": 64}, "zero-point_change_eV": -0.08, "other_saddles_that_slow_it": [{"over_r²SCAN's_highest_eV": {"r²SCAN": -0.05, "HSE06": -0.02, "DD-PBE0": -0.02, "HISS": 0.0}, "imaginary_wavenumber_cm⁻¹": 52, "zero-point_change_eV": -0.07, "prefactor_THz": {"100 °C": 33.0, "250 °C": 25.0, "400 °C": 23.0}}, {"over_r²SCAN's_highest_eV": {"r²SCAN": -0.08, "HSE06": -0.19, "DD-PBE0": -0.18, "HISS": -0.32}, "imaginary_wavenumber_cm⁻¹": 87, "zero-point_change_eV": -0.03, "prefactor_THz": {"100 °C": 13.0, "250 °C": 12.0, "400 °C": 12.0}}], "rates": {"100 °C": {"prefactor_THz": 140.0, "log10_of_the_rate_per_second": {"r²SCAN": 8.4, "HSE06": 6.5, "DD-PBE0": 6.7, "HISS": 3.5, "HSE06, relaxed": 6.6}, "range_in_decades": 4.9}, "250 °C": {"prefactor_THz": 100.0, "log10_of_the_rate_per_second": {"r²SCAN": 9.6, "HSE06": 8.3, "DD-PBE0": 8.5, "HISS": 6.2, "HSE06, relaxed": 8.4}, "range_in_decades": 3.4}, "400 °C": {"prefactor_THz": 93.0, "log10_of_the_rate_per_second": {"r²SCAN": 10.3, "HSE06": 9.4, "DD-PBE0": 9.5, "HISS": 7.7, "HSE06, relaxed": 9.4}, "range_in_decades": 2.6}}, "notes": ["Its rates count the other saddles given too, while the barrier and the prefactor beside them are those of r²SCAN's highest alone. A height over it is from single points at both saddles, as the search left them, with spin tested only at a narrow gap. Relaxed HSE06 takes HSE06's."]}]}, {"charge": "0", "start": {"vacant_O_site_in_the_perfect_film": {"its_metals_(and_how_many_O_each_has)": "In at 2.05 Å (5 O), In at 2.09 Å (5 O), In at 2.26 Å (5 O)", "Bader_charge_e": -1.25, "electron's_potential_energy_over_the_mean_at_O_eV": 0.1}, "trapped_electrons": {"of_the_highest_filled_level": "In with 4 O has 18% (and gains 0.52 e), In with 4 O has 13% (and gains 0.39 e)", "closest_of_those_metals": "In–In at 3.56 Å, against 3.87 in the perfect film"}}, "search": "13 relaxations at neighbouring places, 14 NEBs and 12 saddles", "ionising": "It can give electrons to the conduction band. In r²SCAN the lowest such way found has its top 0.00 eV over the start. That is only an upper bound, and has no rate, since the band lies well over its true edge at this k-point.", "hops": "None with a converged saddle and its electrons trapped all the way was found within about 3.5 eV, which doesn't show that there is none.", "notes": ["The search went on past any minimum in which its electrons stayed on the same two metals, or in the same lone pair of a Sn, Sb or Ge, and counted that as its own site."]}], "note_on_the_runs": "A run of rough relaxations has up to four, with the time of all and the steps of the longest.", "run_times": ["rough r²SCAN relaxations of a search, in our DFT code, 16 runs (149 atoms): 49 to 872 s each on 4 vCPUs (AMD EPYC, Intel Xeon).", "rough r²SCAN bands, with their saddles and descents, in our DFT code, 108 runs (149 atoms): 98 to 4,010 s each on 4 vCPUs (AMD EPYC, Intel Xeon).", "r²SCAN saddle search and single point, in our DFT code, 3 runs (149 atoms): 145 to 361 s each on 8 vCPUs (AMD EPYC, Intel Xeon).", "single points in HSE06, DD-PBE0, HISS, with the search for lower states, in our DFT code, 6 runs (149 atoms): 32 to 41 s each on one H100.", "HSE06 saddle search and single point, in our DFT code, 3 runs (149 atoms): 25 to 36 s each on one H100.", "r²SCAN relaxation and single point, in our DFT code, 4 runs (149 atoms): 321 to 463 s each on 8 vCPUs (Intel Xeon).", "HSE06 relaxation and single point, in our DFT code, 3 runs (149 atoms): 19 to 23 s each on one H100.", "the whole cell's rough r²SCAN force constants, by finite differences, in our DFT code, 8 runs (149 atoms): 145 to 212 s each on one H100.", "single points in r²SCAN, HSE06, DD-PBE0, HISS, with the search for lower states, in our DFT code, 7 runs (149 atoms): 34 to 50 s each on one H100."]}